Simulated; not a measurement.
{"property": "how strain changes a point defect's energies", "host": "α-Al2O3", "formula": "Al2O3", "defect": "As on a site of O", "symbol": "As_O", "method": "Plane-wave PAW DFT, in a supercell of 190 sites with one k-point away from Γ, Gaussian smearing of 0.01 eV and no symmetry, at 0 K and without vibrations, dispersion or spin–orbit coupling. Each charge starts from its own lowest site, structure and spin, which a search of many sites, rebonded shapes and random moves had found in r²SCAN and HSE06, without strain. HSE06 relaxed the atoms to 0.005 eV/Å without strain, and to 0.01 at each strain of the series. DD-r²SCAN and r²SCAN each moved the atoms again, without strain. Each method has its own lattice and elastic constants, and its cutoff's middle is 510 eV in HSE06, 570 eV in DD-r²SCAN and 570 eV in r²SCAN. DD-r²SCAN is a dielectric-dependent global hybrid on r²SCAN, whose 32.2% of exact exchange is the inverse of r²SCAN's optical permittivity. G₀W₀ gives only the slope of the host's gap, on r²SCAN's orbitals and lattice and among 4×4×4 k-points. Each relaxed cell was searched for lower electronic states, with an open shell's net spin held. A strained one starts from the unstrained structure and magnetic order, so another form may come lower under strain. Dipoles come from the stress less the perfect supercell's, averaged over the defect's own symmetry. Charged formation energies have Kumagai and Oba's correction, with r²SCAN's static permittivity and its slope in the strain. Their dipoles take the band edge's own slope, in place of the program's estimated offset.", "known_error": "Against measurements, and as a share of their mean size, HSE06 missed the volumes of 12 dopants in Si, Ge, GaAs and diamond by 20% on average, the pressure shifts of 16 levels in Si, Ge, GaAs and InP by 19%, and the traceless dipoles of 6 defects in Si and diamond by 26%, with every clear sign right. Most of those levels' shifts are largely the band's own. No other host was checked, and so no oxide or nitride.", "definitions": "Strain and stress are positive in tension. The conventional cell's a lies along x and its b in the plane of x and y, and tensors are listed as xx, yy, zz, yz, xz and xy. The elastic dipole is minus the formation energy's slope in the strain, with the atoms' chemical potentials fixed. The relaxation volume is that energy's slope in the pressure, where 1 Å³ is 6.24 meV/GPa. It's the crystal's change of volume at a fixed number of sites. An atom's listed neighbours are only its nearest, and may leave out bonds that are over about a tenth longer. A charged defect's values depend on where its electrons go, and have the Fermi level tied to the valence band's top unless they name the conduction band. Where a strain splits either edge, dipoles and slopes take its mean, while the series takes the highest valence state and the lowest conduction one. Under biaxial strain the crystal is a film on the named plane with a free face, and under uniaxial stress a bar along the named direction with free sides, both by linear elasticity. Slopes are for the printed orientation under each equivalent plane or direction. The series takes at each sign the one that lowers the energy most, as if the defect could turn. Each charge is oriented and turned by itself, so the difference of two charges' printed slopes needn't be a level's. The values hold only for the printed form and its copies under the host's symmetry. Any form on an unlike site or along an unlike bond wasn't strained, though it can lie close in energy and have slopes of the other sign.", "notes": ["By the search it can also take the charge +3, +4 and +5, at which it wasn't strained.", "All the methods share a supercell and k-point that needn't have the host's symmetry. Where an unpaired electron has nearly equal orbitals to choose from, that can pick one or turn the dipole."], "host_crystal": {"space_group": "R-3c", "a_b_c_Å": {"HSE06": [4.753, 4.753, 12.98], "DD-r²SCAN": [4.719, 4.719, 12.89], "r²SCAN": [4.759, 4.759, 12.996]}, "volume_per_atom_Å3": {"HSE06": 8.46, "DD-r²SCAN": 8.29, "r²SCAN": 8.5}, "bulk_modulus_GPa": {"HSE06": 258, "DD-r²SCAN": 277, "r²SCAN": 255}, "elastic_constants_in_HSE06_GPa": {"C11": 500, "C12": 166, "C13": 121, "C14": 21, "C24": -21, "C33": 503, "C44": 150, "C56": 21, "C66": 167}, "band_gap_eV": {"HSE06": 8.17, "DD-r²SCAN": 10.51, "r²SCAN": 7.15}, "gap_under_pressure_meV_per_GPa": {"HSE06": 51.3, "DD-r²SCAN": 50.2, "r²SCAN": 49.6, "G₀W₀": 56.8}, "dipole_to_add_per_unit_charge_for_the_conduction_band_in_HSE06_eV": [17.6, 17.6, 5.3, 0.0, 0.0, 0.0]}, "states": [{"charge": 1, "net_spin_μB": 0, "structure_in_HSE06": {"point_group_within_0.1_Å": "1", "in_words": "One As has 1 O at 1.96 Å and 3 Al at 2.21 to 2.27 Å, and lies 0.65 Å from a site of O, which in the perfect crystal has 4 neighbours at a mean 1.91 Å. One Al lies between the sites, with 3 O at 1.73 to 1.78 Å, 1 As at 2.21 Å and 1 Al at 2.47 Å. A site of Al, which in the perfect crystal has 6 neighbours at a mean 1.91 Å, is empty, with 1 As at 1.41 Å and 5 O at 1.97 to 2.25 Å from its middle. The host's other largest moves are O by 0.33 Å.", "nearest_atoms_Å": ["Al -0.50 -0.90 -0.10", "As 0.48 1.08 -0.15", "O -1.95 -0.14 -0.65", "O 0.82 -1.90 -0.60", "O -0.69 -1.52 1.56", "O -0.65 1.23 1.44", "Al -0.15 2.74 -1.55", "O 1.64 -0.22 1.82", "Al 2.49 1.09 0.91", "Al 0.12 -3.11 0.80"]}, "Bader_charges_and_volumes_in_HSE06": "As -0.90 e and 18.9 Å³; Al +2.51 e and 3.3 Å³; the perfect host's Al +2.59 e and 3.1 Å³; the perfect host's O -1.72 e and 12.0 Å³", "elastic_dipole_eV": {"HSE06": [34.6, 29.7, 29.6, -3.4, 10.5, -4.4], "DD-r²SCAN": [36.8, 31.0, 30.9, -3.7, 11.4, -4.8], "r²SCAN": [34.5, 29.9, 29.8, -3.5, 10.5, -4.2]}, "relaxation_volume_Å3": {"HSE06": 19.4, "DD-r²SCAN": 19.0, "r²SCAN": 19.7}, "relaxation_volume_with_the_Fermi_level_at_the_conduction_band_Å3": {"HSE06": 27.7, "DD-r²SCAN": 27.1, "r²SCAN": 27.6}, "slopes_of_the_formation_energy": {"meV_per_%_of_biaxial_strain": {"(0 0 1)": {"HSE06": -500, "DD-r²SCAN": -530, "r²SCAN": -503}}, "meV_per_%_of_strain_under_uniaxial_stress": {"[1 0 0]": {"HSE06": -213, "DD-r²SCAN": -231, "r²SCAN": -214}, "[0 1 0]": {"HSE06": -223, "DD-r²SCAN": -237, "r²SCAN": -224}, "[1 1 0]": {"HSE06": -90, "DD-r²SCAN": -92, "r²SCAN": -95}}}}, {"charge": 0, "net_spin_μB": 1, "structure_in_HSE06": {"point_group_within_0.04_Å": "2", "in_words": "One As has 4 Al at 2.15 to 2.28 Å, and lies 0.20 Å from a site of O, which in the perfect crystal has 4 neighbours at a mean 1.91 Å. The host's other largest moves are Al by 0.40 Å and Al by 0.40 Å. The largest moments, in μB, are 0.54 on As.", "nearest_atoms_Å": ["As 0.00 0.00 0.00", "Al -1.92 0.01 0.97", "Al 0.96 -1.66 -0.98", "Al 1.00 1.47 -1.43", "Al 0.77 1.60 1.42"]}, "Bader_charges_and_volumes_in_HSE06": "As -1.53 e and 20.0 Å³", "elastic_dipole_eV": {"HSE06": [33.1, 33.3, 28.5, 5.9, -10.2, 0.1], "DD-r²SCAN": [34.8, 35.1, 30.2, 6.4, -11.0, 0.3], "r²SCAN": [33.1, 33.2, 28.5, 5.9, -10.2, 0.1]}, "relaxation_volume_Å3": {"HSE06": 19.6, "DD-r²SCAN": 19.3, "r²SCAN": 19.8}, "slopes_of_the_formation_energy": {"meV_per_%_of_biaxial_strain": {"(0 0 1)": {"HSE06": -527, "DD-r²SCAN": -554, "r²SCAN": -528}}, "meV_per_%_of_strain_under_uniaxial_stress": {"[1 0 0], [0 1 0]": {"HSE06": -173, "DD-r²SCAN": -182, "r²SCAN": -174}, "[1 1 0]": {"HSE06": -209, "DD-r²SCAN": -223, "r²SCAN": -211}}}}, {"charge": -1, "net_spin_μB": 0, "structure_in_HSE06": {"point_group_within_0.1_Å": "2", "in_words": "One As has 4 Al at 2.13 to 2.21 Å, and lies 0.15 Å from a site of O, which in the perfect crystal has 4 neighbours at a mean 1.91 Å. The host's other largest moves are Al by 0.36 Å and Al by 0.36 Å.", "nearest_atoms_Å": ["As 0.00 0.00 0.00", "Al -1.92 -0.02 0.92", "Al 0.94 -1.68 -0.92", "Al 0.92 1.40 -1.45", "Al 0.75 1.49 1.45"]}, "Bader_charges_and_volumes_in_HSE06": "As -2.16 e and 21.6 Å³", "elastic_dipole_eV": {"HSE06": [42.0, 39.7, 28.6, 4.6, -8.0, -2.0], "DD-r²SCAN": [44.1, 41.7, 30.2, 5.0, -8.7, -2.0], "r²SCAN": [41.7, 39.4, 28.3, 4.6, -8.0, -2.0]}, "relaxation_volume_Å3": {"HSE06": 22.7, "DD-r²SCAN": 22.2, "r²SCAN": 22.7}, "relaxation_volume_with_the_Fermi_level_at_the_conduction_band_Å3": {"HSE06": 14.5, "DD-r²SCAN": 14.2, "r²SCAN": 14.8}, "slopes_of_the_formation_energy": {"meV_per_%_of_biaxial_strain": {"(0 0 1)": {"HSE06": -679, "DD-r²SCAN": -712, "r²SCAN": -678}}, "meV_per_%_of_strain_under_uniaxial_stress": {"[1 0 0], [0 1 0]": {"HSE06": -245, "DD-r²SCAN": -257, "r²SCAN": -245}, "[1 1 0]": {"HSE06": -225, "DD-r²SCAN": -240, "r²SCAN": -227}}}}], "levels": [{"transition": "(+1/0)", "above_the_valence_band_eV": {"HSE06": 3.84, "DD-r²SCAN": 4.8, "r²SCAN": 2.91}, "growth_of_its_distance_from_the_valence_band_meV_per_GPa": {"HSE06": 1, "DD-r²SCAN": 1, "r²SCAN": 1}, "growth_of_its_distance_from_the_conduction_band_meV_per_GPa": {"HSE06": 50, "DD-r²SCAN": 49, "r²SCAN": 49}}, {"transition": "(0/-1)", "above_the_valence_band_eV": {"HSE06": 4.66, "DD-r²SCAN": 5.86, "r²SCAN": 3.92}, "growth_of_its_distance_from_the_valence_band_meV_per_GPa": {"HSE06": 19, "DD-r²SCAN": 19, "r²SCAN": 19}, "growth_of_its_distance_from_the_conduction_band_meV_per_GPa": {"HSE06": 32, "DD-r²SCAN": 32, "r²SCAN": 31}}], "agreement_of_the_methods": "Each of the defect's volumes and slopes has 3 methods. Of the 18 that aren't close to zero, they agree on every sign, and their range is a median 5% of the largest size. They agree on the order of the charges' volumes.", "series_in_HSE06": {"hydrostatic_pressure": {"volume_change_%": [-1.5, 0.0, 1.5], "pressure_GPa": [3.99, 0.0, -3.74], "band_gap_eV": [8.369, 8.17, 7.973], "charge_+1": {"change_in_formation_energy_meV": [471, 0, -465], "the_same_at_the_conduction_band_meV": [670, 0, -662], "mean_distance_from_As_to_its_1_nearest_O_Å": [1.954, 1.955, 1.955]}, "charge_0": {"change_in_formation_energy_meV": [477, 0, -469], "mean_distance_from_As_to_its_4_nearest_Al_Å": [2.202, 2.214, 2.225]}, "charge_-1": {"change_in_formation_energy_meV": [551, 0, -544], "mean_distance_from_As_to_its_4_nearest_Al_Å": [2.16, 2.17, 2.182]}, "(+1/0)_above_the_valence_band_eV": [3.842, 3.836, 3.832], "(0/-1)_above_the_valence_band_eV": [4.737, 4.663, 4.589]}, "biaxial_strain_on_(0 0 1)": {"strain_%": [-2.0, -1.0, 0.0, 1.0, 2.0], "stress_GPa": [-13.01, -6.29, 0.0, 5.88, 11.37], "volume_change_per_unit_strain": 1.52, "band_gap_eV": [8.594, 8.408, 8.17, 7.843, 7.519], "rise_of_the_valence_top_beyond_its_mean_slope_meV": [222, 88, 0, -2, -6], "charge_+1": {"change_in_formation_energy_meV": [1231, 590, 0, -499, -995], "the_same_at_the_conduction_band_meV": [1655, 827, 0, -826, -1646], "mean_distance_from_As_to_its_1_nearest_O_Å": [1.956, 1.954, 1.955, 1.956, 1.957]}, "charge_0": {"change_in_formation_energy_meV": [1045, 525, 0, -530, -1064], "mean_distance_from_As_to_its_4_nearest_Al_Å": [2.187, 2.2, 2.214, 2.228, 2.244]}, "charge_-1": {"change_in_formation_energy_meV": [1142, 594, 0, -679, -1354], "mean_distance_from_As_to_its_4_nearest_Al_Å": [2.147, 2.158, 2.17, 2.183, 2.197]}, "(+1/0)_above_the_valence_band_eV": [3.65, 3.771, 3.836, 3.805, 3.767], "(0/-1)_above_the_valence_band_eV": [4.76, 4.732, 4.663, 4.514, 4.374]}, "uniaxial_stress_along_[1 0 0]_unless_another_is_named": {"strain_%": [-1.0, 0.0, 1.0], "stress_GPa": [-4.3, 0.0, 4.23], "volume_change_per_unit_strain": 0.53, "band_gap_eV": [8.242, 8.17, 8.053], "rise_of_the_valence_top_beyond_its_mean_slope_meV": [40, 0, 0], "charge_+1": {"direction": ["[1 1 0]", null, "[0 1 0]"], "change_in_formation_energy_meV": [125, 0, -222], "the_same_at_the_conduction_band_meV": [197, 0, -339], "mean_distance_from_As_to_its_1_nearest_O_Å": [1.952, 1.955, 1.949]}, "charge_0": {"direction": ["[1 0 0]", null, "[1 1 0]"], "change_in_formation_energy_meV": [174, 0, -210], "mean_distance_from_As_to_its_4_nearest_Al_Å": [2.209, 2.214, 2.22]}, "charge_-1": {"direction": ["[1 1 0]", null, "[1 0 0]"], "change_in_formation_energy_meV": [182, 0, -250], "mean_distance_from_As_to_its_4_nearest_Al_Å": [2.165, 2.17, 2.174]}, "(+1/0)_above_the_valence_band_eV": [3.885, 3.836, 3.848], "(0/-1)_above_the_valence_band_eV": [4.672, 4.663, 4.624]}}, "run_times": ["HSE06 relaxation and search for lower states of the perfect supercell, in the DFT code (190 atoms): 35 s on one H200.", "HSE06 relaxation and search for lower states, in the DFT code, 3 runs (190 atoms): 23 to 33 s each on one H200.", "HSE06 relaxations and searches for lower states under strain of the perfect supercell, in the DFT code (190 atoms): 43 s on one H100.", "HSE06 relaxations and searches for lower states under strain of the perfect supercell, in the DFT code, 4 runs (190 atoms): 38 to 74 s each on one H200.", "HSE06 relaxations and searches for lower states under strain, in the DFT code, 3 runs (190 atoms): 156 to 188 s each on one H200.", "DD-r²SCAN relaxation and search for lower states of the perfect supercell, in the DFT code (190 atoms): 36 s on one H200.", "DD-r²SCAN relaxation and search for lower states, in the DFT code, 3 runs (190 atoms): 32 to 36 s each on one H200.", "r²SCAN relaxation and search for lower states of the perfect supercell, in the DFT code (190 atoms): 118 s on 8 vCPUs (AMD EPYC).", "r²SCAN relaxation and search for lower states, in the DFT code, 3 runs (190 atoms): 142 to 193 s each on 8 vCPUs (AMD EPYC)."]}